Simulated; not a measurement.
{"property": "how strain changes a point defect's energies", "host": "rutile GeO2", "formula": "GeO2", "defect": "Ga on a site of Ge paired with Si on a site of Ge", "symbol": "Ga_Ge–Si_Ge", "method": "Plane-wave PAW DFT, in a supercell of 144 sites with one k-point away from Γ, Gaussian smearing of 0.01 eV and no symmetry, at 0 K and without vibrations, dispersion or spin–orbit coupling. Each charge starts from its own lowest site, structure and spin, which a search of many sites, rebonded shapes and random moves had found in r²SCAN and HSE06, without strain and with an older build. HSE06 relaxed the atoms to 0.005 eV/Å without strain, and to 0.01 at each strain of the series. DD-r²SCAN, r²SCAN and HSEsol each moved the atoms again, without strain. Each method has its own lattice and elastic constants, and its cutoff's middle is 510 eV in HSE06, 570 eV in DD-r²SCAN, 570 eV in r²SCAN and 570 eV in HSEsol. DD-r²SCAN is a dielectric-dependent global hybrid on r²SCAN, whose 24.9% of exact exchange is the inverse of r²SCAN's optical permittivity. G₀W₀ gives only the slope of the host's gap, on r²SCAN's orbitals and lattice and among 4×4×4 k-points, and warned that its gap or screening isn't converged. Each relaxed cell was searched for lower electronic states, with an open shell's net spin held. A strained one starts from the unstrained structure and magnetic order, so another form may come lower under strain. Dipoles come from the stress less the perfect supercell's, averaged over the defect's own symmetry. Charged formation energies have Kumagai and Oba's correction, with r²SCAN's static permittivity and its slope in the strain. Their dipoles take the band edge's own slope, in place of the program's estimated offset.", "known_error": "Against measurements, and as a share of their mean size, HSE06 missed the volumes of 12 dopants in Si, Ge, GaAs and diamond by 20% on average, the pressure shifts of 16 levels in Si, Ge, GaAs and InP by 19%, and the traceless dipoles of 6 defects in Si and diamond by 26%, with every clear sign right. Most of those levels' shifts are largely the band's own. No other host was checked, and so no oxide or nitride.", "definitions": "Strain and stress are positive in tension. The conventional cell's a lies along x and its b in the plane of x and y, and tensors are listed as xx, yy, zz, yz, xz and xy. The elastic dipole is minus the formation energy's slope in the strain, with the atoms' chemical potentials fixed. The relaxation volume is that energy's slope in the pressure, where 1 Å³ is 6.24 meV/GPa. It's the crystal's change of volume at a fixed number of sites. An atom's listed neighbours are only its nearest, and may leave out bonds that are over about a tenth longer. A charged defect's values depend on where its electrons go, and have the Fermi level tied to the valence band's top unless they name the conduction band. Where a strain splits either edge, dipoles and slopes take its mean, while the series takes the highest valence state and the lowest conduction one. Under biaxial strain the crystal is a film on the named plane with a free face, and under uniaxial stress a bar along the named direction with free sides, both by linear elasticity. The values hold only for the printed form and its copies under the host's symmetry. Any form on an unlike site or along an unlike bond wasn't strained, though it can lie close in energy and have slopes of the other sign.", "notes": ["All the methods share a supercell and k-point that needn't have the host's symmetry. Where an unpaired electron has nearly equal orbitals to choose from, that can pick one or turn the dipole.", "r²SCAN has no value for the charge +1, since a carrier spread over the supercell.", "r²SCAN has no value for the charge 0, since its spin was shared out differently."], "host_crystal": {"space_group": "P4_2/mnm", "a_b_c_Å": {"HSE06": [4.408, 4.408, 2.861], "DD-r²SCAN": [4.369, 4.369, 2.844], "r²SCAN": [4.412, 4.412, 2.87], "HSEsol": [4.372, 4.372, 2.849]}, "volume_per_atom_Å3": {"HSE06": 9.27, "DD-r²SCAN": 9.05, "r²SCAN": 9.31, "HSEsol": 9.08}, "bulk_modulus_GPa": {"HSE06": 244, "DD-r²SCAN": 274, "r²SCAN": 241, "HSEsol": 263}, "elastic_constants_in_HSE06_GPa": {"C11": 330, "C12": 179, "C13": 183, "C33": 603, "C44": 158, "C66": 261}, "band_gap_eV": {"HSE06": 3.85, "DD-r²SCAN": 5.43, "r²SCAN": 2.5, "HSEsol": 4.06}, "gap_under_pressure_meV_per_GPa": {"HSE06": 52.8, "DD-r²SCAN": 52.1, "r²SCAN": 51.4, "HSEsol": 51.9, "G₀W₀": 64.3}, "dipole_to_add_per_unit_charge_for_the_conduction_band_in_HSE06_eV": [11.6, 11.6, 20.1, 0.0, 0.0, 0.0]}, "states": [{"charge": 1, "net_spin_μB": 2, "structure_in_HSE06": {"point_group_within_0.04_Å": "m", "in_words": "One Ga has 4 O at 1.87 to 1.93 Å and 2 O at 2.09 to 2.10 Å, and lies 0.22 Å from a site of Ge, which in the perfect crystal has 6 neighbours at a mean 1.89 Å. One Si has 6 O at 1.73 to 1.84 Å, and lies on a site of Ge, which in the perfect crystal has 6 neighbours at a mean 1.89 Å. The largest moments, in μB, are 0.79 on O and 0.76 on O.", "nearest_atoms_Å": ["Si 0.04 -0.04 1.45", "Ga -0.04 0.04 -1.45", "O -0.74 0.74 2.77", "O -0.76 0.76 0.12", "O 0.92 -0.92 2.75", "O -1.17 -1.41 1.36", "O 1.41 1.17 1.36", "O 0.94 -0.94 0.11", "O -0.78 0.78 -3.01", "O -1.23 -1.48 -1.49", "O 1.48 1.23 -1.49", "O 0.98 -0.98 -2.96"]}, "Bader_charges_and_volumes_in_HSE06": "Ga +2.08 e and 6.7 Å³; Si +3.32 e and 2.6 Å³; the perfect host's Ge +2.64 e and 5.9 Å³; the perfect host's O -1.32 e and 11.0 Å³", "elastic_dipole_eV": {"HSE06": [1.4, 1.4, 0.5, -0.1, 0.1, -7.3], "DD-r²SCAN": [2.0, 2.0, 1.3, 0.0, 0.0, -8.8], "HSEsol": [0.9, 0.9, 0.2, -0.1, 0.1, -6.5]}, "relaxation_volume_Å3": {"HSE06": 0.8, "DD-r²SCAN": 1.1, "HSEsol": 0.5}, "relaxation_volume_with_the_Fermi_level_at_the_conduction_band_Å3": {"HSE06": 9.3, "DD-r²SCAN": 9.5, "HSEsol": 8.8}, "slopes_of_the_formation_energy": {"meV_per_%_of_biaxial_strain": {"(0 0 1)": {"HSE06": -25, "DD-r²SCAN": -33, "HSEsol": -17}}, "meV_per_%_of_strain_under_uniaxial_stress": {"[1 0 0]": {"HSE06": -7, "DD-r²SCAN": -9, "HSEsol": -4}}}}, {"charge": 0, "net_spin_μB": 1, "structure_in_HSE06": {"point_group_within_0.04_Å": "m", "in_words": "One Ga has 6 O at 1.89 to 2.08 Å, and lies on a site of Ge, which in the perfect crystal has 6 neighbours at a mean 1.89 Å. One Si has 6 O at 1.73 to 1.84 Å, and lies on a site of Ge, which in the perfect crystal has 6 neighbours at a mean 1.89 Å. The largest moments, in μB, are 0.74 on O.", "nearest_atoms_Å": ["Si 0.00 0.00 1.47", "Ga 0.00 0.00 -1.47", "O -0.78 0.78 2.80", "O -0.78 0.78 0.12", "O 0.88 -0.88 2.78", "O -1.21 -1.37 1.40", "O 1.37 1.21 1.40", "O 0.91 -0.91 0.15", "O -0.82 0.82 -2.96", "O -1.30 -1.45 -1.44", "O 1.45 1.30 -1.44", "O 0.93 -0.93 -2.92"]}, "Bader_charges_and_volumes_in_HSE06": "Ga +2.09 e and 6.7 Å³; Si +3.32 e and 2.6 Å³", "elastic_dipole_eV": {"HSE06": [-0.9, -0.9, -2.1, 0.1, -0.1, -2.2], "DD-r²SCAN": [-0.5, -0.5, -1.7, 0.2, -0.2, -3.1], "HSEsol": [-1.3, -1.3, -2.4, 0.1, -0.1, -1.7]}, "relaxation_volume_Å3": {"HSE06": -0.7, "DD-r²SCAN": -0.4, "HSEsol": -0.9}, "slopes_of_the_formation_energy": {"meV_per_%_of_biaxial_strain": {"(0 0 1)": {"HSE06": 5, "DD-r²SCAN": -1, "HSEsol": 10}}, "meV_per_%_of_strain_under_uniaxial_stress": {"[1 0 0]": {"HSE06": 1, "DD-r²SCAN": 0, "HSEsol": 3}}}}, {"charge": -1, "net_spin_μB": 0, "structure_in_HSE06": {"point_group_within_0.1_Å": "mm2", "in_words": "One Ga has 6 O at 1.95 to 1.96 Å, and lies on a site of Ge, which in the perfect crystal has 6 neighbours at a mean 1.89 Å. One Si has 6 O at 1.75 to 1.86 Å, and lies on a site of Ge, which in the perfect crystal has 6 neighbours at a mean 1.89 Å.", "nearest_atoms_Å": ["Si 0.00 0.00 1.41", "Ga 0.00 0.00 -1.41", "O -0.84 0.84 0.13", "O 0.84 -0.84 0.13", "O 0.83 -0.83 2.78", "O -0.83 0.83 2.78", "O -1.32 -1.32 1.42", "O 1.32 1.32 1.42", "O -0.87 0.87 -2.92", "O 0.87 -0.87 -2.92", "O -1.39 -1.39 -1.44", "O 1.39 1.39 -1.44"]}, "Bader_charges_and_volumes_in_HSE06": "Ga +2.09 e and 6.6 Å³; Si +3.32 e and 2.6 Å³", "elastic_dipole_eV": {"HSE06": [-2.2, -2.2, -3.8, 0.0, 0.0, 2.3], "DD-r²SCAN": [-2.1, -2.1, -3.7, 0.0, 0.0, 2.3], "r²SCAN": [-2.4, -2.4, -4.0, 0.0, 0.0, 2.2], "HSEsol": [-2.3, -2.3, -4.0, 0.0, 0.0, 2.2]}, "relaxation_volume_Å3": {"HSE06": -1.6, "DD-r²SCAN": -1.4, "r²SCAN": -1.8, "HSEsol": -1.6}, "relaxation_volume_with_the_Fermi_level_at_the_conduction_band_Å3": {"HSE06": -10.1, "DD-r²SCAN": -9.7, "r²SCAN": -10.0, "HSEsol": -9.9}, "slopes_of_the_formation_energy": {"meV_per_%_of_biaxial_strain": {"(0 0 1)": {"HSE06": 21, "DD-r²SCAN": 19, "r²SCAN": 24, "HSEsol": 21}}, "meV_per_%_of_strain_under_uniaxial_stress": {"[1 0 0]": {"HSE06": 6, "DD-r²SCAN": 5, "r²SCAN": 6, "HSEsol": 5}}}}], "levels": [{"transition": "(+1/0)", "notes": ["In HSEsol it lies outside the gap."], "above_the_valence_band_eV": {"HSE06": 0.03, "DD-r²SCAN": 0.67, "HSEsol": -0.07}, "growth_of_its_distance_from_the_valence_band_meV_per_GPa": {"HSE06": -10, "DD-r²SCAN": -9, "HSEsol": -8}, "growth_of_its_distance_from_the_conduction_band_meV_per_GPa": {"HSE06": 62, "DD-r²SCAN": 62, "HSEsol": 60}}, {"transition": "(0/-1)", "above_the_valence_band_eV": {"HSE06": 0.34, "DD-r²SCAN": 0.96, "HSEsol": 0.25}, "growth_of_its_distance_from_the_valence_band_meV_per_GPa": {"HSE06": -6, "DD-r²SCAN": -6, "HSEsol": -4}, "growth_of_its_distance_from_the_conduction_band_meV_per_GPa": {"HSE06": 58, "DD-r²SCAN": 58, "HSEsol": 56}}], "agreement_of_the_methods": "Each of the defect's volumes and slopes has 3 to 4 methods. Of the 13 that aren't close to zero, they differ on the sign of 1 (the biaxial slope for the charge 0 on (0 0 1)), and their range is a median 21% of the largest size. They agree on the order of the charges' volumes.", "series_in_HSE06": {"hydrostatic_pressure": {"volume_change_%": [-1.5, 0.0, 1.5], "pressure_GPa": [3.84, 0.0, -3.49], "band_gap_eV": [4.052, 3.854, 3.665], "charge_+1": {"change_in_formation_energy_meV": [15, 0, -22], "the_same_at_the_conduction_band_meV": [213, 0, -210], "mean_distance_from_Ga_to_its_6_nearest_O_Å": [1.955, 1.964, 1.973], "mean_distance_from_Si_to_its_6_nearest_O_Å": [1.787, 1.795, 1.802]}, "charge_0": {"change_in_formation_energy_meV": [-19, 0, 14], "mean_distance_from_Ga_to_its_6_nearest_O_Å": [1.947, 1.957, 1.967], "mean_distance_from_Si_to_its_6_nearest_O_Å": [1.789, 1.797, 1.804]}, "charge_-1": {"change_in_formation_energy_meV": [-38, 0, 34], "mean_distance_from_Ga_to_its_6_nearest_O_Å": [1.941, 1.951, 1.961], "mean_distance_from_Si_to_its_6_nearest_O_Å": [1.798, 1.807, 1.815]}, "(+1/0)_above_the_valence_band_eV": [0.0, 0.034, 0.07], "(0/-1)_above_the_valence_band_eV": [0.317, 0.336, 0.356]}, "biaxial_strain_on_(0 0 1)": {"strain_%": [-2.0, -1.0, 0.0, 1.0, 2.0], "stress_GPa": [-8.97, -4.23, 0.0, 3.73, 6.98], "volume_change_per_unit_strain": 1.39, "band_gap_eV": [4.126, 3.977, 3.854, 3.756, 3.685], "rise_of_the_valence_top_beyond_its_mean_slope_meV": [-15, -4, 0, -4, -15], "charge_+1": {"change_in_formation_energy_meV": [24, 18, 0, -31, -75], "the_same_at_the_conduction_band_meV": [297, 141, 0, -128, -244], "mean_distance_from_Ga_to_its_6_nearest_O_Å": [1.954, 1.959, 1.964, 1.968, 1.973], "mean_distance_from_Si_to_its_6_nearest_O_Å": [1.781, 1.788, 1.795, 1.801, 1.807]}, "charge_0": {"change_in_formation_energy_meV": [-24, -9, 0, 1, -8], "mean_distance_from_Ga_to_its_6_nearest_O_Å": [1.945, 1.951, 1.957, 1.963, 1.968], "mean_distance_from_Si_to_its_6_nearest_O_Å": [1.783, 1.79, 1.797, 1.803, 1.809]}, "charge_-1": {"change_in_formation_energy_meV": [-45, -22, 0, 20, 36], "mean_distance_from_Ga_to_its_6_nearest_O_Å": [1.937, 1.944, 1.951, 1.958, 1.965], "mean_distance_from_Si_to_its_6_nearest_O_Å": [1.792, 1.799, 1.807, 1.814, 1.821]}, "(+1/0)_above_the_valence_band_eV": [-0.014, 0.008, 0.034, 0.066, 0.102], "notes": ["At -2%, (+1/0) lies in the valence band, so the charge +1 isn't stable in the gap there, though the supercell holds it."], "(0/-1)_above_the_valence_band_eV": [0.315, 0.323, 0.336, 0.354, 0.379]}, "uniaxial_stress_along_[1 0 0]": {"strain_%": [-1.0, 0.0, 1.0], "stress_GPa": [-2.19, 0.0, 2.19], "volume_change_per_unit_strain": 0.38, "band_gap_eV": [3.891, 3.854, 3.829], "rise_of_the_valence_top_beyond_its_mean_slope_meV": [-7, 0, -6], "charge_+1": {"change_in_formation_energy_meV": [-2, 0, -14], "the_same_at_the_conduction_band_meV": [36, 0, -39], "mean_distance_from_Ga_to_its_6_nearest_O_Å": [1.963, 1.964, 1.965], "mean_distance_from_Si_to_its_6_nearest_O_Å": [1.793, 1.795, 1.797]}, "charge_0": {"change_in_formation_energy_meV": [-2, 0, 1], "mean_distance_from_Ga_to_its_6_nearest_O_Å": [1.955, 1.957, 1.959], "mean_distance_from_Si_to_its_6_nearest_O_Å": [1.795, 1.797, 1.798]}, "charge_-1": {"change_in_formation_energy_meV": [1, 0, 12], "mean_distance_from_Ga_to_its_6_nearest_O_Å": [1.949, 1.951, 1.953], "mean_distance_from_Si_to_its_6_nearest_O_Å": [1.805, 1.807, 1.809]}, "(+1/0)_above_the_valence_band_eV": [0.034, 0.034, 0.049], "(0/-1)_above_the_valence_band_eV": [0.339, 0.336, 0.346]}}, "run_times": ["HSE06 relaxation and search for lower states of the perfect supercell, in the DFT code (144 atoms): 21 s on one H200.", "HSE06 relaxation and search for lower states, in the DFT code, 3 runs (144 atoms): 27 to 40 s each on one H100.", "HSE06 relaxations and searches for lower states under strain of the perfect supercell, in the DFT code, 2 runs (144 atoms): 35 to 42 s each on one H200.", "HSE06 relaxations and searches for lower states under strain of the perfect supercell, in the DFT code (144 atoms): 75 s on one H100.", "HSE06 relaxations and searches for lower states under strain, in the DFT code, 3 runs (144 atoms): 148 to 186 s each on one H100.", "DD-r²SCAN relaxation and search for lower states of the perfect supercell, in the DFT code (144 atoms): 28 s on one H200.", "DD-r²SCAN relaxation and search for lower states, in the DFT code, 3 runs (144 atoms): 35 to 48 s each on one H100.", "r²SCAN relaxation and search for lower states of the perfect supercell, in the DFT code (144 atoms): 155 s on 8 vCPUs (Intel Xeon).", "r²SCAN relaxation and search for lower states, in the DFT code, 3 runs (144 atoms): 150 to 621 s each on 8 vCPUs (AMD EPYC 9755).", "HSEsol relaxation and search for lower states of the perfect supercell, in the DFT code (144 atoms): 31 s on one H200.", "HSEsol relaxation and search for lower states, in the DFT code, 3 runs (144 atoms): 39 to 43 s each on one H100."]}